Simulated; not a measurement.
{"formula": "Lu5Ru2O12", "space_group": "C2/m", "property": "Bader charges", "method": {"name": "r²SCAN, with Bader's analysis of the density", "program": "our DFT code", "known_error": "In our tests on over 100 crystals, our DFT code's and VASP's mean charges of an element differed by 0.01 e in the median, and by about 0.3 e at most, in perchlorates, where our DFT code's match a calculation with all the electrons."}, "notes": ["Sites are numbered by element in the order of the structure's list, and are given only where an element's atoms differ by 0.05 e or more.", "A Bader charge is not an oxidation state: in a salt it's usually smaller, and in an alloy it also counts how the atoms share the space.", "Our own script averages the atoms' charges, and gives any maximum of the density on a bond between two like atoms of a non-metal or metalloid to those atoms.", "The remaining notes are on the crystal's structure and ground state.", "r²SCAN can choose the wrong magnetic order, or give one to a crystal that really has none."], "caution": "The crystal's structure or ground state is in some doubt; see the notes after the results.", "values": {"mean_charges_e": {"Lu": 2.22, "Ru": 1.9, "O": -1.24}, "charges_of_unlike_sites_e": {"Lu1": 2.25, "Lu2": 2.2, "Lu3": 2.23, "O1": -1.03, "O2": -1.14, "O3": -1.43, "O4": -1.21}, "mean_basin_volumes_Å3": {"Lu": 11.9, "Ru": 9.7, "O": 13.0}}, "structure": {"cell": {"a": 12.175, "b": 5.56, "c": 7.276, "beta": 107.69}, "sites": [["Lu", "2a", 0, 0, 0], ["Lu", "4i", 0.3015, 0, 0.1411], ["Lu", "4i", 0.3128, 0, 0.6732], ["Ru", "4h", 0, 0.2207, 0.5], ["O", "4i", 0.0018, 0, 0.2952], ["O", "4i", 0.4988, 0, 0.3203], ["O", "8j", 0.1524, 0.252, 0.072], ["O", "8j", 0.1669, 0.2515, 0.5865]], "relaxed_in": "r²SCAN", "starting_structure": "a guess, made by putting other elements into another crystal's structure, and relaxing or resizing it with learned potentials"}, "ground_state": {"method": "r²SCAN", "program": "our DFT code", "energy_above_hull_meV_per_atom": 0, "magnetic_order": "antiferromagnetic"}, "notes_on_the_results": {"notes": ["The remaining notes are on the crystal's structure and ground state.", "Without a U, the gap in r²SCAN of a compound with moments on an open d shell can be several times too narrow.", "The ground state leaves out spin–orbit coupling, which is strong on Ru, and can change or remove the moments, and with them the order and any gap."]}, "run_times": {"this_property": ["Our DFT code, r²SCAN single point with Bader charges (38 atoms, 120 k-points, spin-polarised): 2.2 min on 16 vCPUs (AMD EPYC)."]}}